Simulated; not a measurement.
{"series": "Adsorption of compounds of Al on Si₀.₅Ge₀.₅(100)-(2×1), with one Cl on each dimer atom", "what_changes": "the ligands", "about": "These values are gathered from the members' own records, and the series may have further members that aren't given here. A pair of members is compared in the methods that have both. The methods disagree on it if two put it in opposite orders, each by more than any stated margin, and it's otherwise too close to tell if one is within that margin. Signs are counted likewise. A percentage is null where the mean size is within the margin. Agreement between methods doesn't show that they're right.", "quantities": [{"quantity": "adsorption energy, in eV", "methods_and_checks": ["Plane-wave PAW DFT, with one adsorbate in a periodic slab's cell. A learned potential proposed the poses, r²SCAN+rVV10 relaxed the best, and the other functionals took its lowest structure, which they relaxed again on metals and left as it was elsewhere, so another form may be lower in them. Each value is for the lowest structure found in which the adsorbate stays whole, counted from the clean slab and the free adsorbate, and is negative for binding. A member that reacted in every start, or in effect in its lowest structure, is missing. Reactions weren't searched for and no barrier was calculated, so a member with no remark on a lower product may be only metastable too. Members can also differ in their cell, as each one's coverage shows, and unlike surfaces in their slab's thickness and in how fully they're ended."], "members": [{"member": "AlCl3", "note": "0.8 per nm²; Al bonded to the surface's Cl at 2.36 Å; counted from the monomer, though its vapour can be largely dimers; its class is unchecked against measurements", "r²SCAN+rVV10": -0.62, "rev-vdW-DF2": -0.55, "RPBE-D3": -0.41, "HSE06-D3": -0.7, "ωB97M-V": -0.66}, {"member": "AlMe2Cl", "note": "0.8 per nm²; Al bonded to the surface's Cl at 2.44 Å; counted from the monomer, though its vapour can be largely dimers; the search also met a lower product of a reaction, at -1.50 eV in r²SCAN+rVV10; its class is unchecked against measurements", "r²SCAN+rVV10": -0.52, "rev-vdW-DF2": -0.47, "RPBE-D3": -0.3, "HSE06-D3": -0.58, "ωB97M-V": -0.6}, {"member": "AlMe3", "note": "0.8 per nm²; Al partly bonded to the surface's Cl at 2.77 Å; counted from the monomer, though its vapour can be largely dimers; the search also met a lower product of a reaction, at -1.64 eV in r²SCAN+rVV10; its class is unchecked against measurements", "r²SCAN+rVV10": -0.43, "rev-vdW-DF2": -0.37, "RPBE-D3": -0.32, "HSE06-D3": -0.47, "ωB97M-V": -0.45}, {"member": "AlMe2(OiPr)", "note": "0.8 per nm²; Al partly bonded to the surface's Cl at 2.89 Å; counted from the monomer, though its vapour can be largely dimers; the search also met a lower product of a reaction, at -1.57 eV in r²SCAN+rVV10; its class is unchecked against measurements", "r²SCAN+rVV10": -0.52, "rev-vdW-DF2": -0.45, "RPBE-D3": -0.42, "HSE06-D3": -0.55, "ωB97M-V": -0.55}, {"member": "AlEt3", "note": "0.8 per nm²; Al partly bonded to the surface's Cl at 2.72 Å; counted from the monomer, though its vapour can be largely dimers; the search also met a lower product of a reaction, at -1.85 eV in r²SCAN+rVV10; its class is unchecked against measurements", "r²SCAN+rVV10": -0.61, "rev-vdW-DF2": -0.55, "RPBE-D3": -0.5, "HSE06-D3": -0.65, "ωB97M-V": -0.66}], "agreement": {"margin": 0.05, "all methods": {"on_each_member's_sign": {"agree": 5, "disagree": 0}, "on_each_pair's_order": {"agree": 6, "disagree": 0, "too_close_to_tell": 4}}, "rev-vdW-DF2 against r²SCAN+rVV10": {"on_each_member's_sign": {"agree": 5, "disagree": 0}, "on_each_pair's_order": {"agree": 8, "disagree": 0, "too_close_to_tell": 2}, "mean_difference": 0.062, "mean_absolute_difference_as_percent_of_the_mean_size": 11.5, "mean_absolute_difference_in_changes_between_members_as_percent_of_their_mean_size": 10.6}, "RPBE-D3 against r²SCAN+rVV10": {"on_each_member's_sign": {"agree": 5, "disagree": 0}, "on_each_pair's_order": {"agree": 6, "disagree": 0, "too_close_to_tell": 4}, "mean_difference": 0.15, "mean_absolute_difference_as_percent_of_the_mean_size": 27.8, "mean_absolute_difference_in_changes_between_members_as_percent_of_their_mean_size": 72.3}, "HSE06-D3 against r²SCAN+rVV10": {"on_each_member's_sign": {"agree": 5, "disagree": 0}, "on_each_pair's_order": {"agree": 8, "disagree": 0, "too_close_to_tell": 2}, "mean_difference": -0.05, "mean_absolute_difference_as_percent_of_the_mean_size": 9.3, "mean_absolute_difference_in_changes_between_members_as_percent_of_their_mean_size": 25.5}, "ωB97M-V against r²SCAN+rVV10": {"on_each_member's_sign": {"agree": 5, "disagree": 0}, "on_each_pair's_order": {"agree": 8, "disagree": 0, "too_close_to_tell": 2}, "mean_difference": -0.044, "mean_absolute_difference_as_percent_of_the_mean_size": 8.1, "mean_absolute_difference_in_changes_between_members_as_percent_of_their_mean_size": 29.8}}}]}